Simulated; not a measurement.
{"reaction": "ZrCl4 + CH3CH(CH3)OH → Zr(CH3CH(CH3)O)Cl3 + HCl", "what": "Protolysis in the gas: the CH3CH(CH3)O of CH3CH(CH3)OH takes the place of Cl on Zr, and that leaves with its H.", "abbreviations": {"CH3CH(CH3)O": "isopropoxide"}, "about": "One reaction of two uncharged molecules in the gas. The first is a precursor for atomic layer or chemical vapour deposition, a fragment of one or the product of its earlier exchanges, and the other a co-reactant, etchant, by-product or radical that it may meet. Such reactions run where doses overlap, and are only analogues of those on a surface. The reaction was listed by rule, so the same pair may react faster in another way, and its molecules may never have been made. Each is taken as a monomer, though some, such as BH3 and many of Al's, dimerise. Formulas show which atoms are joined, and no multiple bonds.", "method": {"program": "PySCF 2.15.1, in Gaussian basis sets with density fitting. Elements beyond Kr have scalar-relativistic core potentials, and lighter ones no relativity.", "search": "The learned potential OrbMol-v2 searched each molecule's shapes, conformers and spins. It sought the path from random guesses with the bonds half made, and by drawing the free molecules together, and followed each saddle down on both sides. Isomers of one complex are taken to interconvert freely.", "structures": "The lowest few forms of each molecule and the lowest path's saddles were relaxed in ωB97X-D3(BJ), in def2-TZVP with def2-SVP on C and H. So were that path's intermediates, and the reactants' complex and the deepest one where the potential binds them by over 34 kJ/mol, in one whole spin. That functional also gave the harmonic vibrations (by finite differences), the dipoles, the Mayer bond orders and the Hirshfeld charges, whose free atoms are spherical, spin-restricted Hartree–Fock ones.", "energies": "Single points on those structures in def2-TZVPD, with no counterpoise correction. ωB97M-V is the main method, and each molecule has the spin that is lowest in it. Open shells are unrestricted, and so is a singlet saddle, pair's complex or molecule with a partly filled d shell, where ωB97X-D3(BJ) finds that lower. Those states were tested for stability only in that functional, from which the others start. The d⁰ molecules of Cr, Ru and Os were tested too, unless a doubt says otherwise, but are taken as open shells only where all four functionals prefer that by 8 kJ/mol or more, since exact exchange favours it. Other singlet molecules are restricted and untested. r²SCAN has no exact exchange, and usually puts barriers too low. Spin–orbit coupling is left out, but for the levels of free O, OH and halogen atoms, which are from separate first-order PBE0 runs in our DFT code.", "CCSD(T)": "On restricted Hartree–Fock orbitals with a frozen core, in def2-TZVPP, plus MP2's change on going to def2-QZVPP. It isn't extrapolated to a complete basis. Transition metals' outer s and p shells, and the d shells of Ga to Br and In to I, are correlated in these valence bases with no counterpoise correction, which overbinds their saddles and complexes (by up to 26 kJ/mol, or 39%, in a few tests in MP2).", "thermal_terms": "Ideal gases at 1 bar, of rigid rotors with unscaled harmonic vibrations, each in one conformer. The entropy of modes under about 100 cm⁻¹ is damped by Grimme's formula. All the methods share these terms.", "rates": "Transition-state theory from the free reactants over each saddle, with Eckart's tunnelling. That is in series with their meeting, as hard spheres 5 Å across, and with the products' parting, by detailed balance with such a meeting (or for a single product, with its falling apart at kT/h). They're forward rates, in the limit of high pressure, with any complex in a steady state. An error of 10 kJ/mol changes one eightfold at 300 °C. The shared entropies' error can be tenfold too, and isn't in the spread."}, "known_errors": ["Against measurements on small molecules, ωB97M-V missed three of our five marks. Its reaction enthalpies are off by 7 kJ/mol on average (8%) in 27 cases with no transition metal, which passed, and by 20 (24%) in 14 with one, which missed. Its 16 rates of abstraction are off threefold on average, which passed. Its 12 other rates are off twentyfold, and their changes between like cases by 106%, which missed. The worst are its only two of transition metals: Ti(NMe2)4 with NH3 is ten million times too slow, for no known reason, and Fe(CO)4 with H2, which changes spin, 20,000 times too fast. Its 20 activation energies are off by 7 kJ/mol (42%), which missed. In that order CCSD(T), which lacks that Ti case, is off by 6%, 16%, elevenfold, eightfold and 21%. Four more cases have no calculated rate. Nearly all the rates are of silanes and germanes, and none is of Mo, W, Ru, Rh or Ir, nor of an exchange between centres, a silylation, an addition to an oxo or a transfer of O.", "In 47 random cases with a rate, most of them small, a separate search from other random starts gave one over ten times higher in 1 (2%), by 300,000 times, and over ten times lower in 2.", "DFT refines only the potential's lowest saddle for a stage, unless that fails. "], "molecules": {"ZrCl4": {"spin": "singlet", "reacting_bonds": ["Zr–Cl 2.31 Å, order 1.12"], "charges_e": ["Zr +0.63"], "dipole_D": 0.01, "symmetry_number": 12}, "CH3CH(CH3)OH": {"spin": "singlet", "reacting_bonds": ["H–O 0.96 Å, order 0.98"], "dipole_D": 1.7, "symmetry_number": 1}, "Zr(CH3CH(CH3)O)Cl3": {"spin": "singlet", "reacting_bonds": ["Zr–O 1.86 Å, order 1.09"], "charges_e": ["Zr +0.68"], "dipole_D": 4.06, "symmetry_number": 1}, "HCl": {"spin": "singlet", "reacting_bonds": ["H–Cl 1.28 Å, order 0.99"], "dipole_D": 1.26, "symmetry_number": 1}}, "reaction_enthalpy_at_298_K_kJ_mol": {"ωB97M-V": -14.7, "PW6B95-D3(BJ)": -10.8, "PBE0-D3(BJ)": -9.2, "r²SCAN-D4": -10.0, "CCSD(T)": -17.9, "range": "8.7 kJ/mol, 69% of their mean size", "signs": "agree"}, "of_which_zero_point_kJ_mol": -11.4, "reaction_entropy_at_298_K_J_mol_K": -8.5, "ωB97M-V_reaction_free_energy_at_1_bar_kJ_mol": {"100 °C": -10.7, "200 °C": -8.8, "300 °C": -6.9, "400 °C": -4.9}, "paths": [{"whole_spin": "singlet", "tries": 176, "path": "The lowest found. A lower one may exist.", "stages": [{"saddle_between": "the reactants' complex and the products' complex, by descents on the potential, whose saddle is like this one", "imaginary_mode_cm-1": "452i", "enthalpy_over_the_free_reactants_at_298_K_kJ_mol": {"ωB97M-V": -8.5, "PW6B95-D3(BJ)": -3.2, "PBE0-D3(BJ)": -9.8, "r²SCAN-D4": -15.0, "CCSD(T)": -10.6, "range": "11.8 kJ/mol, 125% of their mean size", "signs": "agree"}, "of_which_zero_point_kJ_mol": -10.1, "entropy_at_298_K_J_mol_K": -163.4, "parting": ["Zr–Cl 2.78 Å, order 0.41", "H–O 1.41 Å, order 0.21"], "forming": ["Zr–O 1.99 Å, order 0.77", "H–Cl 1.42 Å, order 0.69"], "charge_on_the_first_reactants_atoms_e": -0.06, "structure_Å": "Zr 0.00 0.00 0.00; Cl -1.31 0.91 1.70; Cl -1.11 -0.50 -1.99; Cl 0.47 -2.12 0.85; Cl 0.41 2.56 -0.98; C 4.29 0.79 -0.34; H 4.25 1.88 -0.24; H 5.28 0.45 0.02; H 4.20 0.52 -1.40; C 3.19 0.14 0.48; H 3.24 -0.96 0.37; C 3.23 0.50 1.96; H 2.41 0.00 2.50; H 3.14 1.59 2.09; H 4.18 0.17 2.41; O 1.92 0.54 -0.07; H 1.53 1.80 -0.57"}], "lowest_complexes_found": [{"what": "the reactants' complex", "enthalpy_over_the_free_reactants_at_298_K_kJ_mol": {"ωB97M-V": -89.1, "PW6B95-D3(BJ)": -83.2, "PBE0-D3(BJ)": -82.1, "r²SCAN-D4": -82.9, "range": "7.0 kJ/mol, 8% of their mean size", "signs": "agree"}, "entropy_at_298_K_J_mol_K": -162.2, "parting": ["Zr–Cl 2.37 Å, order 0.97", "H–O 0.97 Å, order 0.94"], "forming": ["Zr–O 2.28 Å, order 0.29", "H–Cl 2.67 Å, order 0.00"], "charge_on_the_first_reactants_atoms_e": -0.25}]}], "rates": {"°C": [100, 200, 300, 400], "log10_rate_constant_cm3_per_molecule_and_s": {"ωB97M-V": [-13.9, -14.1, -14.2, -14.2], "PW6B95-D3(BJ)": [-14.6, -14.7, -14.6, -14.6], "PBE0-D3(BJ)": [-13.7, -13.9, -14.0, -14.1], "r²SCAN-D4": [-13.0, -13.3, -13.6, -13.7], "CCSD(T)": [-13.6, -13.8, -14.0, -14.0], "range": [1.6, 1.4, 1.0, 0.9]}, "ωB97M-V_log10_chance_per_collision": [-4.4, -4.6, -4.8, -4.8], "ωB97M-V_limited_at_300_°C_by": "a saddle", "ωB97M-V_tunnelling_factor_at_the_highest_saddle": [1.0, 1.0, 1.0, 1.0]}, "run_times": ["search over shapes, conformers and spins, with the learned potential OrbMol-v2, 4 runs (2 to 15 atoms): 10 to 48 s each on 4 vCPUs (AMD EPYC, Intel Xeon).", "ωB97X-D3(BJ) relaxations and vibrations, and single points in four functionals, in PySCF, 2 runs (5 to 15 atoms): 164 to 1,111 s each on 8 vCPUs (AMD EPYC).", "ωB97X-D3(BJ) relaxations and vibrations, and single points in four functionals, in PySCF, 2 runs (2 to 12 atoms): 8 to 201 s each on 4 vCPUs (AMD EPYC).", "search for a reaction's path, with the learned potential OrbMol-v2, 2 runs (17 atoms): 546 to 597 s each on 16 vCPUs (AMD EPYC).", "ωB97X-D3(BJ) saddle search and vibrations, and single points in four functionals, in PySCF (17 atoms): 1,256 s on 16 vCPUs (Intel Xeon).", "ωB97X-D3(BJ) relaxation of a complex, its vibrations, and single points in four functionals, in PySCF (17 atoms): 1,623 s on 16 vCPUs (AMD EPYC).", "CCSD(T) in a triple-zeta basis, and MP2 in that and a quadruple-zeta one, in PySCF, 2 runs (15 to 17 atoms): 2,532 to 7,908 s each on 32 vCPUs (AMD EPYC).", "CCSD(T) in a triple-zeta basis, and MP2 in that and a quadruple-zeta one, in PySCF, 2 runs (5 to 12 atoms): 253 to 273 s each on 8 vCPUs (AMD EPYC, Intel Xeon).", "CCSD(T) in a triple-zeta basis, and MP2 in that and a quadruple-zeta one, in PySCF (2 atoms): 4 s on 4 vCPUs (AMD EPYC)."]}